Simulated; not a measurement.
{"material": "Fm-3m DyH₂(110) on Ia-3 Gd₂O₃(110)", "family": "metals on semiconductors and insulators", "design": {"substrate": "Gd2O3", "film": "DyH2", "fit": 1}, "method": "One abrupt interface between two stoichiometric slabs in vacuum, at 0 K, with the film strained to the substrate. Indices are on the axes of each space group's standard setting. Each crystal was relaxed beforehand in r²SCAN+rVV10 in VASP. The learned potential PET-MAD ranked its faces and endings, and with D3 chose the arrangement, and but for magnetic metals and some other magnets set the film's thinning and inner displacements and each slab's far face, which DFT holds as they are. r²SCAN+rVV10 in our DFT code (PAW, 480 eV, dipole correction) relaxed up to 6 Å on each side of the interface, and the same atoms of each slab alone, for up to three pairs of endings. The values are those of the pair with the highest work of separation less the cost of its two cuts, which is the potential's less what the bare slabs gain in DFT. Band edges are those of the unstrained bulk crystals in HSE06, plus any spin–orbit shift from r²SCAN in VASP, lined up by the atoms' potentials in each slab's middle, and followed to the interface along any field there.", "check_against_measurements": {"summary": "The barriers were compared with published measurements on 249 pairs, whatever face was measured and with a pair's two barriers related by its measured gap, and were 0.45 eV off for electrons and 0.53 for holes (root mean square), with the largest misses on wide gaps. Their differences between two substrates under one metal beat predicting none, though for electrons only narrowly without the gaps of over 5 eV, but those between two metals on one substrate didn't: they were 0.44 eV off against 0.38, though 70% of those measured at 0.2 eV or more had the right sign. The works were compared with those of 62 pairs, mostly from liquid drops on ceramics or glass and then raised by 28% (the median by which the solid metals' calculated surface energies exceed their liquids' measured surface tensions), and were 0.76 J/m² too high on average, most of all on nitrides, SiC and diamond, and their differences were worse than predicting none (1.04 against 0.54 J/m²). The dipole is unchecked. Where two metals' barriers were calculated to differ by 0.65 eV or more, the measured difference was typically a third of that, so a ranking of metals is the calculation's, and may not hold in real contacts. The 25 electron barriers that were calculated at 0.6 eV or less, with 1.5 eV or more for holes, were 0.5 eV too low on average. About a fifth of the library was added after this comparison: most of its magnets, ordered alloys and semimetals, every crystal of over 24 atoms, and those with Pr, Nd or a noble gas. Eleven electron barriers with those metals, seven of them Cr's, were then 0.77 eV off, or 0.43 without Cr on BN, which was 2.2 eV too low. Three more were stopped unfinished.", "properties": {"electron barrier": {"bar": "missed, with an error in a change of substrate of 0.63 eV, against a bar of 0.40 and 1.31 for predicting no change", "least_change_taken_as_resolved": "0.65 eV"}, "hole barrier": {"bar": "missed, with an error in a change of substrate of 0.80 eV, against a bar of 0.40 and 1.71 for predicting no change", "least_change_taken_as_resolved": "0.8 eV"}}, "failed": {"a barrier's change between two metals on one substrate": "an error of 0.44 eV, against a bar of 0.40 and 0.38 for predicting no change", "work of separation": "an error in a change of 1.04 J/m², against a bar of 0.45 and 0.54 for predicting no change"}}, "known_limit": "Against measurements of liquid metals on crystals with a gap, this method's works of separation did worse than predicting no change. They are those of ideal, clean faces, and can be many times the measured ones, above all on diamond, SiC and nitrides. Where our DFT code holds a lanthanide's 4f shell in the core, it uses pslibrary's PAW files with an added f projector. That projector was set by agreement with VASP, so a repeat in VASP isn't wholly independent.", "warnings": ["The 4f electrons of Gd and Dy are held in the core, as for a trivalent atom, by pslibrary's PAW files with an added f projector that was set by agreement with VASP.", "Only those faces of Gd₂O₃ that have small cells were tried, so it may have one of lower energy.", "Nothing tests how far the two crystals would react in time, or whether this interface could be grown. Other faces, endings or oxygen contents can give very different values."], "substrate": {"formula": "Gd2O3", "space_group": "Ia-3", "lattice_lengths_A": [10.717, 10.717, 10.717], "face": "(110)", "cells_in_the_ending": 1, "outer_planes_before_relaxing": "Gd₃O₃, GdO₃ at 0.4 Å, GdO₃ at 1.9 Å, Gd₃O₂ at 2.2 Å", "on_the_relaxed_bare_face": "each element's outermost atom lies at a depth of 0.0 Å for O and 0.0 Å for Gd", "hse06_gap_eV": 5.39, "r2scan_rvv10_gap_without_spin_orbit_coupling_eV": 4.34, "spin_orbit_coupling_included": true, "bare_ionisation_energy_eV": 5.69, "bare_electron_affinity_eV": 0.3}, "film": {"formula": "DyH2", "space_group": "Fm-3m", "lattice_lengths_A": [5.168, 5.168, 5.168], "face": "(110)", "cells_in_the_ending": 1, "outer_planes_before_relaxing": "DyH₂, DyH₂ at 1.8 Å", "on_the_relaxed_bare_face": "each element's outermost atom lies at a depth of 0.0 Å for H and 0.2 Å for Dy", "note": "The lattice lengths are the unstrained crystal's, and the bare levels the strained film's.", "bare_work_function_eV": 1.87}, "fit": "4 cells of DyH₂(110) on 1 of Gd₂O₃(110), with [1-11] along [1-1-1], in 81.2 Å² and 184 atoms; the film is strained by +3.7% and +3.7% in the plane and −1.4% along its normal", "values": {"electron_barrier_eV": 0.91, "hole_barrier_eV": 4.48, "work_of_separation_J_per_m2": 2.47, "shortest_distance_across_A": 2.17, "interface_dipole_eV": 0.66}, "standard_errors": {"work_of_separation_J_per_m2": 0.01, "electron_barrier_eV": 0.02, "hole_barrier_eV": 0.02, "interface_dipole_eV": 0.09}, "definitions": {"electron_barrier_eV": "The substrate's conduction edge less the Fermi level.", "hole_barrier_eV": "The Fermi level less the substrate's valence edge.", "work_of_separation_J_per_m2": "The energy to part the interface into two relaxed slabs, with the film still strained.", "shortest_distance_across_A": "The shortest distance between an atom of the substrate and one of the film.", "interface_dipole_eV": "How far joining raises the film's levels against the substrate's, from where a common vacuum level puts them.", "standard_errors": "Rough allowances for tied endings, a field in a slab, charge in r²SCAN's bands or a semimetal's gap on the k-mesh. They aren't statistical, and leave out the method's own error."}, "search": ["the learned potential PET-MAD, with D3's dispersion, relaxed 32 placings of 2 pairs of endings, and has a work of separation of 2.67 J/m² for this one", "Gd₂O₃ ends, before relaxing and in one cell of its face, in Gd₃O₃, GdO₃ at 0.4 Å, GdO₃ at 1.9 Å, Gd₃O₂ at 2.2 Å", "DyH₂ ends, before relaxing and in one cell of its face, in DyH₂, DyH₂ at 1.8 Å", "the potential has no spin, and was given Y in place of Gd and Y in place of Dy"], "other_endings": ["in the same DFT with Gd₂O₃ ending in GdO₃, Gd₃O₂ at 0.4 Å, O at 0.6 Å, Gd₃O₃ at 2.1 Å, which ranks 0.03 J/m² behind: electron barrier 0.88 eV, hole barrier 4.51 eV, dipole +0.48 eV and work of separation 2.44 J/m², with a bare ionisation energy of 5.90 eV for Gd₂O₃ and Dy–O nearest across (its joined cell's furthest atom, of Dy, moved 0.25 Å; less sure, for a field in a slab)", "another pair of endings ties with the first, in this ranking or in the potential's alone, so its values could have come first"], "bonding": "shortest distance across 2.17 Å (Dy–O, the film's atom first); contacts within 1.17 times their covalent radii and 0.7 Å of both atoms' shortest: Dy–O 7.4 per nm² at 2.17–2.35 Å, H–Gd 9.9 per nm² at 2.24–2.47 Å", "structure": {"cell_A": [[9.281, 0.0, 0.0], [-3.094, 8.75, 0.0], [0.0, 0.0, 43.2]], "symbols": "O Gd O O Gd Gd O O Gd O Gd O O O Gd Gd O O O Gd O Gd O O Gd Gd O O Gd O Gd O O O Gd Gd O O O Gd O Gd O O Gd Gd O O Gd O Gd O O O Gd Gd O O O Gd O Gd O O Gd Gd O O Gd O Gd O O O Gd Gd O O O Gd O Gd O O Gd Gd O O Gd O Gd O O O Gd Gd O O O Gd Dy H H Dy H H Dy H H Dy H H Dy H H Dy H H Dy H H Dy H H Dy H H Dy H H Dy H H Dy H H Dy H H Dy H H Dy H H Dy H H Dy H H Dy H H Dy H H Dy H H Dy H H Dy H H Dy H H Dy H H Dy H H Dy H H Dy H H Dy H H", "substrate_atoms": 100, "positions_from_the_learned_potential_A": [[0.88, 4.3, 6.64], [4.34, 0.21, 6.84], [3.85, 2.33, 6.71], [6.72, 5.98, 6.87], [1.56, 2.26, 7.01], [4.66, 6.6, 7.03], [2.48, 7.08, 6.92], [-0.64, 2.02, 7.21], [-1.24, 4.23, 7.18], [2.29, 0.02, 7.24], [1.75, 5.41, 8.33], [5.31, 7.93, 8.55], [5.32, 0.85, 8.62], [4.09, 5.29, 8.61], [4.47, 3.04, 8.72], [-1.75, 7.35, 8.62], [6.68, 3.42, 8.85], [2.13, 3.16, 8.91], [-0.47, 5.47, 8.86], [7.56, 1.28, 8.95], [-0.74, 8.64, 10.26], [4.43, 6.73, 10.38], [2.1, 6.54, 10.34], [-0.47, 2.34, 10.52], [-1.54, 4.38, 10.6], [4.63, 0.0, 10.61], [6.66, 6.42, 10.66], [4.1, 2.22, 10.83], [1.75, 2.04, 10.82], [6.93, 0.08, 10.92], [-1.35, 7.52, 12.2], [6.68, 3.27, 12.27], [4.1, 5.64, 12.28], [-0.49, 5.32, 12.36], [1.74, 5.74, 12.44], [7.93, 1.37, 12.44], [2.08, 3.5, 12.51], [0.86, 7.94, 12.59], [0.86, 0.82, 12.6], [4.45, 3.42, 12.67], [3.95, 8.74, 14.01], [7.54, 4.51, 14.09], [-2.35, 6.8, 14.1], [3.83, 1.87, 14.24], [4.64, 6.56, 14.33], [1.55, 2.19, 14.33], [-0.74, 2.5, 14.42], [2.35, 6.32, 14.55], [1.74, 8.61, 14.57], [5.33, 4.38, 14.65], [7.93, 0.96, 15.99], [2.24, 3.55, 16.06], [-0.86, 5.19, 16.07], [1.01, 0.88, 16.15], [-1.74, 7.38, 16.22], [4.45, 3.01, 16.22], [0.49, 7.81, 16.3], [5.18, 7.49, 16.38], [5.7, 1.11, 16.39], [1.35, 5.61, 16.46], [5.45, 4.3, 17.8], [1.35, 2.32, 17.88], [8.27, 2.14, 17.89], [2.6, 6.7, 18.02], [4.64, 0.0, 18.12], [-1.55, 4.38, 18.12], [3.58, 2.05, 18.21], [-2.08, 6.61, 18.34], [4.83, 6.43, 18.36], [0.74, 4.45, 18.44], [4.84, 3.14, 19.71], [0.49, 7.66, 19.85], [1.01, 1.24, 19.82], [5.71, 0.94, 19.93], [7.92, 1.35, 19.92], [1.74, 5.76, 19.95], [5.17, 7.88, 20.08], [7.05, 3.54, 20.13], [3.95, 5.19, 20.17], [-1.75, 7.8, 20.15], [0.89, 4.37, 21.57], [4.44, 0.13, 21.61], [3.87, 2.41, 21.63], [6.9, 6.26, 21.75], [1.59, 2.19, 21.77], [4.59, 6.55, 21.83], [2.32, 6.88, 21.98], [8.6, 1.92, 22.05], [-1.32, 4.24, 22.0], [2.23, 0.03, 22.18], [1.68, 5.27, 23.49], [5.32, 7.83, 23.62], [5.3, 0.84, 23.64], [4.0, 5.26, 23.61], [4.51, 3.09, 23.67], [-1.75, 7.4, 23.58], [6.77, 3.36, 23.67], [2.16, 3.05, 23.77], [-0.57, 5.53, 23.79], [7.51, 1.16, 23.79], [4.64, 0.01, 36.25], [3.8, 2.11, 36.56], [5.48, 4.48, 36.56], [4.64, 3.3, 34.72], [6.93, 3.25, 34.64], [5.45, 1.16, 34.64], [4.64, 0.01, 32.82], [3.86, 2.21, 32.84], [5.41, 4.39, 32.84], [4.63, 3.3, 31.02], [6.94, 3.28, 31.03], [5.42, 1.13, 31.02], [4.63, 0.01, 29.22], [3.85, 2.18, 29.24], [5.44, 4.43, 29.22], [4.66, 3.3, 27.45], [6.97, 3.27, 27.38], [5.44, 1.14, 27.43], [4.68, 0.07, 25.66], [3.89, 2.18, 25.65], [5.42, 4.39, 25.68], [4.64, 6.58, 36.25], [3.8, 8.67, 36.56], [-0.71, 2.29, 36.56], [7.73, 1.11, 34.72], [0.74, 1.07, 34.64], [5.45, 7.72, 34.64], [4.64, 6.58, 32.82], [6.96, 0.02, 32.84], [-0.78, 2.21, 32.84], [7.73, 1.11, 31.02], [0.76, 1.1, 31.03], [5.42, 7.69, 31.02], [4.63, 6.58, 29.19], [3.85, 8.74, 29.21], [-0.76, 2.23, 29.22], [7.75, 1.1, 27.42], [0.74, 1.06, 27.43], [5.42, 7.66, 27.33], [4.59, 6.52, 25.42], [3.81, 8.73, 25.68], [-0.71, 2.15, 25.5], [1.55, 2.2, 36.25], [0.71, 4.3, 36.56], [2.39, 6.67, 36.56], [1.55, 5.48, 34.72], [3.83, 5.44, 34.64], [2.35, 3.34, 34.64], [1.54, 2.2, 32.82], [0.77, 4.39, 32.84], [2.32, 6.58, 32.84], [1.54, 5.48, 31.02], [3.85, 5.47, 31.03], [2.33, 3.31, 31.02], [1.54, 2.2, 29.23], [0.76, 4.39, 29.2], [2.33, 6.6, 29.21], [1.54, 5.5, 27.39], [3.83, 5.49, 27.33], [2.36, 3.35, 27.44], [1.6, 2.25, 25.71], [0.8, 4.33, 25.67], [2.23, 6.61, 25.4], [-1.54, 4.39, 36.25], [6.89, 6.49, 36.56], [2.39, 0.1, 36.56], [-1.55, 7.67, 34.72], [0.74, 7.63, 34.64], [-0.74, 5.53, 34.64], [7.73, 4.39, 32.82], [-2.32, 6.58, 32.84], [2.32, 0.02, 32.84], [-1.55, 7.67, 31.02], [0.76, 7.66, 31.03], [-0.77, 5.5, 31.02], [-1.54, 4.39, 29.2], [6.94, 6.57, 29.19], [2.32, 0.02, 29.21], [-1.56, 7.68, 27.37], [0.74, 7.64, 27.38], [-0.77, 5.52, 27.34], [7.73, 4.37, 25.5], [6.86, 6.48, 25.57], [-0.79, 8.71, 25.4]], "relaxed_positions_A": [[0.88, 4.3, 6.64], [4.34, 0.21, 6.84], [3.85, 2.33, 6.71], [6.72, 5.98, 6.87], [1.56, 2.26, 7.01], [4.66, 6.6, 7.03], [2.48, 7.08, 6.92], [-0.64, 2.02, 7.21], [-1.24, 4.23, 7.18], [2.29, 0.02, 7.24], [1.75, 5.41, 8.33], [5.31, 7.93, 8.55], [5.32, 0.85, 8.62], [4.09, 5.29, 8.61], [4.47, 3.04, 8.72], [-1.75, 7.35, 8.62], [6.68, 3.42, 8.85], [2.13, 3.16, 8.91], [-0.47, 5.47, 8.86], [7.56, 1.28, 8.95], [-0.74, 8.64, 10.26], [4.43, 6.73, 10.38], [2.1, 6.54, 10.34], [-0.47, 2.34, 10.52], [-1.54, 4.38, 10.6], [4.63, 0.0, 10.61], [6.66, 6.42, 10.66], [4.1, 2.22, 10.83], [1.75, 2.04, 10.82], [6.93, 0.08, 10.92], [-1.35, 7.52, 12.2], [6.68, 3.27, 12.27], [4.1, 5.64, 12.28], [-0.49, 5.32, 12.36], [1.74, 5.74, 12.44], [7.93, 1.37, 12.44], [2.08, 3.5, 12.51], [0.86, 7.94, 12.59], [0.86, 0.82, 12.6], [4.45, 3.42, 12.67], [3.95, 8.74, 14.01], [7.54, 4.51, 14.09], [-2.35, 6.8, 14.1], [3.83, 1.87, 14.24], [4.64, 6.56, 14.33], [1.55, 2.19, 14.33], [-0.74, 2.5, 14.42], [2.35, 6.32, 14.55], [1.74, 8.61, 14.57], [5.33, 4.38, 14.65], [7.93, 0.96, 15.99], [2.24, 3.55, 16.06], [-0.86, 5.19, 16.07], [1.01, 0.88, 16.15], [-1.74, 7.38, 16.22], [4.45, 3.01, 16.22], [0.49, 7.81, 16.3], [5.18, 7.49, 16.38], [5.7, 1.11, 16.39], [1.35, 5.61, 16.46], [5.45, 4.3, 17.8], [1.35, 2.32, 17.88], [8.27, 2.14, 17.89], [2.6, 6.7, 18.02], [4.64, 0.0, 18.12], [-1.55, 4.38, 18.12], [3.58, 2.05, 18.21], [-2.08, 6.61, 18.34], [4.83, 6.43, 18.36], [0.74, 4.45, 18.44], [4.84, 3.14, 19.78], [0.49, 7.66, 19.86], [1.02, 1.24, 19.83], [5.71, 0.93, 19.95], [7.94, 1.36, 20.0], [1.74, 5.76, 20.03], [5.17, 7.87, 20.09], [7.05, 3.55, 20.15], [3.93, 5.18, 20.17], [-1.75, 7.79, 20.23], [0.9, 4.38, 21.64], [4.46, 0.14, 21.7], [3.9, 2.44, 21.71], [6.9, 6.28, 21.81], [1.61, 2.2, 21.86], [4.58, 6.53, 21.93], [2.31, 6.87, 22.03], [8.59, 1.91, 22.11], [-1.33, 4.25, 22.1], [2.25, 0.02, 22.23], [1.68, 5.25, 23.66], [5.27, 7.79, 23.69], [5.3, 0.79, 23.75], [4.01, 5.26, 23.71], [4.53, 3.09, 23.87], [-1.76, 7.43, 23.72], [6.79, 3.38, 23.76], [2.12, 3.01, 23.88], [-0.6, 5.53, 23.9], [7.52, 1.15, 23.95], [4.65, 0.02, 36.31], [3.81, 2.12, 36.62], [5.49, 4.48, 36.62], [4.65, 3.3, 34.78], [6.93, 3.26, 34.7], [5.45, 1.16, 34.7], [4.64, 0.02, 32.88], [3.87, 2.21, 32.89], [5.42, 4.4, 32.89], [4.64, 3.3, 31.08], [6.95, 3.29, 31.08], [5.43, 1.13, 31.08], [4.62, 0.01, 29.28], [3.85, 2.16, 29.33], [5.46, 4.44, 29.3], [4.68, 3.3, 27.55], [6.95, 3.26, 27.49], [5.46, 1.15, 27.54], [4.71, 0.09, 25.81], [3.86, 2.15, 25.8], [5.41, 4.39, 25.77], [4.65, 6.58, 36.31], [3.81, 8.68, 36.62], [-0.7, 2.3, 36.62], [7.74, 1.11, 34.78], [0.75, 1.07, 34.7], [5.45, 7.72, 34.7], [4.64, 6.58, 32.88], [6.96, 0.02, 32.89], [-0.77, 2.21, 32.89], [7.74, 1.11, 31.08], [0.76, 1.1, 31.08], [5.43, 7.69, 31.08], [4.63, 6.59, 29.25], [3.84, 8.74, 29.29], [-0.74, 2.25, 29.3], [7.76, 1.11, 27.51], [0.73, 1.05, 27.52], [5.44, 7.69, 27.43], [4.6, 6.52, 25.55], [3.83, 8.71, 25.8], [-0.69, 2.26, 25.63], [1.56, 2.21, 36.31], [0.71, 4.3, 36.62], [2.39, 6.67, 36.62], [1.55, 5.49, 34.78], [3.84, 5.45, 34.7], [2.36, 3.35, 34.7], [1.55, 2.21, 32.88], [0.78, 4.4, 32.89], [2.32, 6.59, 32.89], [1.55, 5.49, 31.08], [3.86, 5.47, 31.08], [2.33, 3.32, 31.08], [1.55, 2.2, 29.3], [0.77, 4.37, 29.29], [2.34, 6.62, 29.3], [1.55, 5.5, 27.51], [3.83, 5.44, 27.43], [2.37, 3.37, 27.55], [1.6, 2.27, 25.85], [0.83, 4.37, 25.75], [2.25, 6.66, 25.5], [-1.54, 4.39, 36.31], [6.9, 6.49, 36.62], [2.39, 0.11, 36.62], [-1.54, 7.68, 34.78], [0.75, 7.63, 34.7], [-0.73, 5.54, 34.7], [7.74, 4.39, 32.88], [-2.32, 6.59, 32.89], [2.32, 0.02, 32.89], [-1.55, 7.68, 31.08], [0.76, 7.66, 31.08], [-0.76, 5.51, 31.08], [-1.53, 4.41, 29.26], [6.94, 6.57, 29.26], [2.32, 0.04, 29.29], [-1.57, 7.69, 27.47], [0.73, 7.61, 27.46], [-0.75, 5.55, 27.42], [7.7, 4.36, 25.62], [6.85, 6.5, 25.69], [-0.71, 8.76, 25.48]], "largest_force_eV_per_A": 0.074}, "run_times": ["structure search with the learned potential PET-MAD and D3 (184 atoms): 450 s on 16 vCPUs (AMD EPYC).", "r²SCAN+rVV10 potentials and edges of a bulk crystal in our DFT code (40 atoms): 15 s on 16 vCPUs (AMD EPYC).", "HSE06 band edges of a bulk crystal in our DFT code (40 atoms): 206 s on 60 vCPUs (AMD EPYC).", "r²SCAN+rVV10 relaxation of a slab in our DFT code, 4 runs (100 to 184 atoms): 221 to 3,680 s each on 16 vCPUs (AMD EPYC, Intel Xeon).", "r²SCAN+rVV10 single point of a slab in our DFT code, 4 runs (100 to 184 atoms): 349 to 6,127 s each on 16 vCPUs (AMD EPYC, Intel Xeon).", "r²SCAN+rVV10 relaxation of a slab in our DFT code (84 atoms): 57 s on 16 vCPUs (Intel Xeon).", "r²SCAN+rVV10 single point of a slab in our DFT code (84 atoms): 109 s on 16 vCPUs (Intel Xeon)."]}